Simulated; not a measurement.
{"formula": "Co4AlSe8", "space_group": "F-43m", "property": "orbital make-up of the electronic states", "method": {"name": "r²SCAN, with Löwdin's projections of the states", "program": "our DFT code", "known_error": "In our tests on 61 crystals, our DFT code and VASP agreed within 0.05 eV on a centre and 1 point on a share nine times in ten, but another choice of orbitals often changes a share by 10 to 60% of itself, and typically moves a centre by 0.1 eV, or by 0.3 for an early metal's d and 0.7 for a metal's p."}, "notes": ["Our DFT code projects the states on free atoms' orbitals, made orthogonal by Löwdin's method, and our own script averages over energy, so counts and shares are approximate.", "A shell's centre is the mean energy of the middle 80% of its filled states, over all its element's atoms, and its marks are the means around their 10% and 90% points. Its count includes its share of the bonds, so a formally empty shell has one too.", "Energies are from the Fermi level, and states are counted down to −12 eV, or −17 for Al 3p and Se 4p. A shell may have gaps between its marks, so its centre is a mean and needn't be a level. Weight in a distant band can pull a mark far out, and the centre too.", "Densities of states are of both spins, and are converged to about 5%, except beside narrow peaks and in dips. Those at the Fermi level are averaged over about 0.1 eV, so beside a steep edge they take in its tail.", "The rest of the states lies in shells that aren't named, such as most elements' outer s, or in no orbital, as between the atoms. Most metals' empty p shells aren't projected on, so their neighbours' counts and shares take in part of that weight.", "These states are calculated without spin–orbit coupling, which would split Se 4p."], "values": {"filled_shells": {"Co 3d": {"electrons_per_atom": 7.7, "centre_eV": -1.46, "lower_mark_eV": -3.6, "upper_mark_eV": -0.4}, "Al 3p": {"electrons_per_atom": 1.7, "centre_eV": null, "lower_mark_eV": null, "upper_mark_eV": -1.3}, "Se 4p": {"electrons_per_atom": 4.4, "centre_eV": -3.32, "lower_mark_eV": -5.6, "upper_mark_eV": -0.8}}, "states_at_the_fermi_level_per_eV_per_atom": 0.82, "mean_states_per_eV_per_atom_in_ranges_from_the_fermi_level": {"−1.5 to 0 eV": 1.34, "−0.3 to 0 eV": 0.91, "0 to 0.3 eV": 0.26, "0 to 1.5 eV": 0.26}, "shares_at_the_fermi_level_percent": {"Se 4p": 57, "Co 3d": 40, "the rest": 3}, "states_at_the_fermi_level_per_eV_per_atom_of_its_element": {"Co 3d": 1.08, "Al 3p": 0.04, "Se 4p": 0.76}}, "structure": {"cell": {"a": 10.051}, "sites": [["Co", "16e", 0.3792, 0.3792, 0.3792], ["Al", "4a", 0, 0, 0], ["Se", "16e", 0.1376, 0.1376, 0.1376], ["Se", "16e", 0.6115, 0.6115, 0.6115]], "relaxed_in": "r²SCAN", "starting_structure": "a guess, made by putting other elements into a known structure and scaling its cell"}, "ground_state": {"method": "r²SCAN", "program": "our DFT code", "energy_above_hull_meV_per_atom": 43, "magnetic_order": "none"}, "notes_on_the_results": {"notes": ["Part of Al 3p lies far down, among the s bands, which pull its lower mark down to −13.8 eV, and can pull its centre too, which comes out at −6.77 eV, so neither is given as a value.", "Within 1.5 eV of the Fermi level the density of states, per eV and atom and averaged over about 0.1 eV, is highest (3.23) at −0.90 eV. It stays above half of that from −1.08 to −0.78 eV. Unaveraged, it is under 0.002, as in a gap or a very light band, from about +0.13 to +0.78 eV.", "The remaining notes are on the crystal's structure and ground state.", "The ground state's Fermi level lies less than 0.1 eV below a gap of about 0.7 eV, with 1 hole between them for every 13 atoms."]}, "run_times": {"this_property": ["Our DFT code, r²SCAN single point with density of states (13 atoms, 6×6×6 k-mesh, 12×12×12 k-mesh for the density of states): 25 s on 16 vCPUs (Intel Xeon)."]}}